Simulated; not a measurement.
{"material": "Fd-3m LaNi₂(110) on Fd-3m La₂Hf₂O₇(110)", "family": "metals on semiconductors and insulators", "design": {"substrate": "La2Hf2O7", "film": "LaNi2", "fit": 1}, "method": "One abrupt interface between two stoichiometric slabs in vacuum, at 0 K, with the film strained to the substrate. Indices are on the axes of each space group's standard setting. Each crystal was relaxed beforehand in r²SCAN+rVV10 in VASP. The learned potential PET-MAD ranked its faces and endings, and with D3 chose the arrangement, and but for magnetic metals and some other magnets set the film's thinning and inner displacements and each slab's far face, which DFT holds as they are. r²SCAN+rVV10 in our DFT code (PAW, 480 eV, dipole correction) relaxed up to 6 Å on each side of the interface, and the same atoms of each slab alone, for up to three pairs of endings. The values are those of the pair with the highest work of separation less the cost of its two cuts, which is the potential's less what the bare slabs gain in DFT. Band edges are those of the unstrained bulk crystals in HSE06, plus any spin–orbit shift from r²SCAN in VASP, lined up by the atoms' potentials in each slab's middle, and followed to the interface along any field there.", "check_against_measurements": {"summary": "The barriers were compared with published measurements on 249 pairs, whatever face was measured and with a pair's two barriers related by its measured gap, and were 0.45 eV off for electrons and 0.53 for holes (root mean square), with the largest misses on wide gaps. Their differences between two substrates under one metal beat predicting none, though for electrons only narrowly without the gaps of over 5 eV, but those between two metals on one substrate didn't: they were 0.44 eV off against 0.38, though 70% of those measured at 0.2 eV or more had the right sign. The works were compared with those of 62 pairs, mostly from liquid drops on ceramics or glass and then raised by 28% (the median by which the solid metals' calculated surface energies exceed their liquids' measured surface tensions), and were 0.76 J/m² too high on average, most of all on nitrides, SiC and diamond, and their differences were worse than predicting none (1.04 against 0.54 J/m²). The dipole is unchecked. Where two metals' barriers were calculated to differ by 0.65 eV or more, the measured difference was typically a third of that, so a ranking of metals is the calculation's, and may not hold in real contacts. The 25 electron barriers that were calculated at 0.6 eV or less, with 1.5 eV or more for holes, were 0.5 eV too low on average. About a fifth of the library was added after this comparison: most of its magnets, ordered alloys and semimetals, every crystal of over 24 atoms, and those with Pr, Nd or a noble gas. Eleven electron barriers with those metals, seven of them Cr's, were then 0.77 eV off, or 0.43 without Cr on BN, which was 2.2 eV too low. Three more were stopped unfinished.", "properties": {"electron barrier": {"bar": "missed, with an error in a change of substrate of 0.63 eV, against a bar of 0.40 and 1.31 for predicting no change", "least_change_taken_as_resolved": "0.65 eV"}, "hole barrier": {"bar": "missed, with an error in a change of substrate of 0.80 eV, against a bar of 0.40 and 1.71 for predicting no change", "least_change_taken_as_resolved": "0.8 eV"}}, "failed": {"a barrier's change between two metals on one substrate": "an error of 0.44 eV, against a bar of 0.40 and 0.38 for predicting no change", "work of separation": "an error in a change of 1.04 J/m², against a bar of 0.45 and 0.54 for predicting no change"}}, "known_limit": "Against measurements of liquid metals on crystals with a gap, this method's works of separation did worse than predicting no change. They are those of ideal, clean faces, and can be many times the measured ones, above all on diamond, SiC and nitrides. Our DFT code often warns that a k-mesh, which is shifted off Γ, lacks the crystal's symmetry. For 107 bulk crystals with that warning, the HSE06 gaps were within 0.1 eV of VASP's. Its effect on the slabs is untested.", "warnings": ["Nothing tests how far the two crystals would react in time, or whether this interface could be grown. Other faces, endings or oxygen contents can give very different values."], "caution": "Some of these results are doubtful; see the notes after them.", "substrate": {"formula": "La2Hf2O7", "space_group": "Fd-3m", "lattice_lengths_A": [10.736, 10.736, 10.736], "face": "(110)", "cells_in_the_ending": 1, "outer_planes_before_relaxing": "O₂, LaHf at 0.3 Å, O₂ at 0.7 Å, La₂Hf₂O₆ at 2.2 Å (the cut goes through a plane of O₄, and leaves it partly filled, with O₂)", "on_the_relaxed_bare_face": "each element's outermost atom lies at a depth of 0.0 Å for O, 0.2 Å for La and 0.3 Å for Hf", "hse06_gap_eV": 5.9, "r2scan_rvv10_gap_without_spin_orbit_coupling_eV": 4.76, "spin_orbit_coupling_included": true, "bare_ionisation_energy_eV": 6.66, "bare_electron_affinity_eV": 0.76}, "film": {"formula": "LaNi2", "space_group": "Fd-3m", "lattice_lengths_A": [7.277, 7.277, 7.277], "face": "(110)", "cells_in_the_ending": 1, "outer_planes_before_relaxing": "La₂Ni₂, Ni₂ at 1.3 Å, La₂Ni₂ at 2.6 Å", "on_the_relaxed_bare_face": "each element's outermost atom lies at a depth of 0.0 Å for La and 1.6 Å for Ni", "note": "The lattice lengths are the unstrained crystal's, and the bare levels the strained film's.", "bare_work_function_eV": 2.59}, "fit": "2 cells of LaNi₂(110) on 1 of La₂Hf₂O₇(110), with [001] along [1-10], in 81.5 Å² and 170 atoms; the film is strained by +4.3% and +4.3% in the plane and −4.3% along its normal", "values": {"electron_barrier_eV": 1.32, "hole_barrier_eV": 4.58, "work_of_separation_J_per_m2": 1.52, "shortest_distance_across_A": 1.89, "interface_dipole_eV": 0.51}, "standard_errors": {}, "definitions": {"electron_barrier_eV": "The substrate's conduction edge less the Fermi level.", "hole_barrier_eV": "The Fermi level less the substrate's valence edge.", "work_of_separation_J_per_m2": "The energy to part the interface into two relaxed slabs, with the film still strained.", "shortest_distance_across_A": "The shortest distance between an atom of the substrate and one of the film.", "interface_dipole_eV": "How far joining raises the film's levels against the substrate's, from where a common vacuum level puts them."}, "search": ["the learned potential PET-MAD, with D3's dispersion, relaxed 32 placings of 2 pairs of endings, and has a work of separation of 1.34 J/m² for this one", "La₂Hf₂O₇ ends, before relaxing and in one cell of its face, in O₂, LaHf at 0.3 Å, O₂ at 0.7 Å, La₂Hf₂O₆ at 2.2 Å (the cut goes through a plane of O₄, and leaves it partly filled, with O₂)", "LaNi₂ ends, before relaxing and in one cell of its face, in La₂Ni₂, Ni₂ at 1.3 Å, La₂Ni₂ at 2.6 Å"], "other_endings": ["in the same DFT with LaNi₂ ending in Ni₂, La₂Ni₂ at 1.3 Å, Ni₂ at 2.6 Å, which ranks 0.53 J/m² behind: electron barrier 1.34 eV, hole barrier 4.57 eV, dipole +0.33 eV and work of separation 0.97 J/m², with a bare work function of 2.43 eV for LaNi₂ and Ni–O nearest across (its joined cell's furthest atom, of La, moved 1.70 Å; less sure, for a rearranged joined cell and a rearranged bare slab)"], "bonding": "shortest distance across 1.89 Å (Ni–O, the film's atom first); contacts within 1.17 times their covalent radii and 0.7 Å of both atoms' shortest: Ni–O 1.2 per nm² at 1.89 Å, La–O 7.4 per nm² at 2.31–3.05 Å, Ni–Hf 2.5 per nm² at 2.88–2.90 Å, Ni–La 2.5 per nm² at 2.96–3.54 Å", "structure": {"cell_A": [[7.592, 0.0, 0.0], [0.0, 10.736, 0.0], [0.0, 0.0, 44.8]], "symbols": "O O La Hf O O La La Hf Hf O O O O O O O O O O La La Hf Hf O O O O La La Hf Hf O O O O O O O O O O La La Hf Hf O O O O La La Hf Hf O O O O O O O O O O La La Hf Hf O O O O La La Hf Hf O O O O O O O O O O La La Hf Hf O O O O La La Hf Hf O O O O O O O O La Hf O O Ni Ni La La Ni Ni Ni Ni La La Ni Ni Ni Ni La La Ni Ni Ni Ni La La Ni Ni Ni Ni La La Ni Ni Ni Ni La La Ni Ni Ni Ni La La Ni Ni Ni Ni La La Ni Ni Ni Ni La La Ni Ni Ni Ni La La Ni Ni", "substrate_atoms": 110, "positions_from_the_learned_potential_A": [[5.9, 8.11, 6.57], [1.69, 8.11, 6.56], [3.79, 9.57, 6.77], [7.59, 9.23, 6.91], [1.48, 0.01, 7.12], [6.12, 0.01, 7.12], [1.92, 6.7, 8.54], [5.67, 6.7, 8.53], [1.8, 1.2, 8.73], [5.79, 1.2, 8.72], [3.79, 8.3, 8.59], [0.0, 5.51, 8.67], [0.0, 2.12, 8.66], [3.8, 0.72, 8.4], [0.0, 8.55, 8.72], [3.8, 5.18, 8.64], [1.58, 10.7, 10.23], [2.26, 2.7, 10.09], [5.34, 2.7, 10.09], [6.01, 10.7, 10.23], [7.59, 4.04, 10.39], [3.8, 9.26, 10.63], [7.59, 9.32, 10.62], [3.79, 4.1, 10.42], [6.01, 8.07, 10.9], [5.35, 5.36, 10.91], [2.24, 5.36, 10.91], [1.58, 8.07, 10.9], [5.69, 1.34, 12.44], [1.9, 1.34, 12.44], [5.69, 6.71, 12.44], [1.9, 6.71, 12.44], [7.59, 2.68, 12.44], [3.8, 10.74, 12.44], [3.8, 7.57, 12.44], [0.0, 5.85, 12.44], [3.8, 3.16, 12.44], [0.0, 10.26, 12.44], [5.35, 5.37, 13.99], [6.03, 8.05, 13.99], [1.56, 8.05, 13.99], [2.24, 5.37, 13.99], [3.8, 9.39, 14.33], [0.0, 4.03, 14.33], [3.8, 4.03, 14.33], [0.0, 9.39, 14.33], [2.24, 2.68, 14.67], [1.56, 10.74, 14.67], [6.03, 10.74, 14.67], [5.35, 2.68, 14.67], [1.9, 6.71, 16.23], [5.69, 6.71, 16.23], [1.9, 1.34, 16.23], [5.69, 1.34, 16.23], [3.8, 8.05, 16.23], [0.0, 5.37, 16.23], [0.0, 2.2, 16.23], [3.8, 0.48, 16.23], [0.0, 8.53, 16.23], [3.8, 4.89, 16.23], [1.56, 0.0, 17.79], [2.24, 2.68, 17.79], [5.35, 2.68, 17.79], [6.03, 0.0, 17.79], [0.0, 4.03, 18.13], [3.8, 9.39, 18.13], [0.0, 9.39, 18.13], [3.8, 4.03, 18.13], [6.03, 8.05, 18.47], [5.35, 5.37, 18.47], [2.24, 5.37, 18.47], [1.56, 8.05, 18.47], [5.7, 1.39, 19.95], [1.9, 1.4, 19.95], [5.71, 6.68, 19.98], [1.89, 6.68, 19.99], [7.59, 2.74, 20.13], [3.8, 0.04, 20.02], [3.8, 7.55, 20.04], [7.59, 5.85, 20.07], [3.82, 3.2, 20.09], [7.57, 10.31, 20.04], [5.34, 5.39, 21.61], [6.05, 8.09, 21.51], [1.55, 8.08, 21.53], [2.27, 5.38, 21.59], [3.79, 9.27, 21.78], [7.58, 4.04, 22.11], [3.81, 4.05, 22.01], [0.01, 9.39, 21.89], [2.19, 2.74, 22.33], [1.68, 0.01, 22.18], [5.94, 10.7, 22.33], [5.39, 2.72, 22.4], [1.96, 6.76, 23.7], [5.7, 6.85, 23.7], [1.81, 1.26, 23.71], [5.78, 1.26, 23.81], [3.82, 8.33, 23.89], [7.59, 5.42, 24.07], [0.01, 2.1, 23.9], [3.77, 1.29, 24.37], [7.55, 8.49, 23.73], [3.77, 4.97, 23.93], [1.53, 10.41, 24.96], [6.12, 10.61, 25.39], [3.64, 9.95, 25.79], [0.14, 9.09, 25.76], [6.26, 7.56, 25.91], [1.45, 7.54, 25.81], [3.97, 0.78, 38.23], [0.33, 8.83, 38.24], [7.15, 0.78, 37.87], [4.75, 8.83, 37.87], [2.15, 10.17, 37.2], [2.15, 2.12, 37.2], [0.14, 8.83, 36.01], [4.17, 0.77, 36.01], [3.14, 8.83, 34.9], [1.18, 0.77, 34.9], [5.95, 2.12, 34.95], [5.96, 10.17, 34.95], [4.06, 0.78, 33.64], [0.26, 8.82, 33.64], [6.86, 0.77, 32.41], [5.05, 8.83, 32.41], [2.16, 10.17, 32.41], [2.16, 2.12, 32.41], [0.27, 8.87, 31.19], [4.08, 0.8, 31.17], [2.95, 8.94, 29.9], [1.25, 1.01, 30.02], [6.05, 2.17, 29.97], [5.94, 10.29, 29.95], [4.07, 0.69, 28.61], [0.13, 9.11, 28.68], [6.59, 1.3, 27.44], [5.34, 8.14, 27.97], [1.79, 10.56, 27.74], [2.13, 2.24, 27.54], [3.97, 6.14, 38.23], [0.33, 3.46, 38.24], [7.15, 6.15, 37.87], [4.75, 3.47, 37.87], [2.15, 4.8, 37.2], [2.15, 7.49, 37.2], [0.14, 3.46, 36.01], [4.17, 6.14, 36.01], [3.14, 3.46, 34.9], [1.18, 6.14, 34.9], [5.95, 7.48, 34.95], [5.96, 4.8, 34.95], [4.06, 6.14, 33.64], [0.26, 3.46, 33.64], [6.86, 6.14, 32.41], [5.05, 3.46, 32.41], [2.16, 4.8, 32.41], [2.16, 7.49, 32.41], [0.31, 3.53, 31.2], [4.04, 6.14, 31.22], [3.54, 3.45, 29.67], [1.18, 6.18, 29.89], [6.01, 7.38, 30.17], [6.06, 4.82, 29.79], [4.07, 6.07, 28.8], [0.36, 3.54, 28.76], [7.51, 5.46, 26.56], [3.75, 3.66, 25.93], [2.24, 4.78, 27.65], [2.37, 7.25, 27.45]], "relaxed_positions_A": [[5.9, 8.11, 6.57], [1.69, 8.11, 6.56], [3.79, 9.57, 6.77], [7.59, 9.23, 6.91], [1.48, 0.01, 7.12], [6.12, 0.01, 7.12], [1.92, 6.7, 8.54], [5.67, 6.7, 8.53], [1.8, 1.2, 8.73], [5.79, 1.2, 8.72], [3.79, 8.3, 8.59], [0.0, 5.51, 8.67], [0.0, 2.12, 8.66], [3.8, 0.72, 8.4], [0.0, 8.55, 8.72], [3.8, 5.18, 8.64], [1.58, 10.7, 10.23], [2.26, 2.7, 10.09], [5.34, 2.7, 10.09], [6.01, 10.7, 10.23], [7.59, 4.04, 10.39], [3.8, 9.26, 10.63], [7.59, 9.32, 10.62], [3.79, 4.1, 10.42], [6.01, 8.07, 10.9], [5.35, 5.36, 10.91], [2.24, 5.36, 10.91], [1.58, 8.07, 10.9], [5.69, 1.34, 12.44], [1.9, 1.34, 12.44], [5.69, 6.71, 12.44], [1.9, 6.71, 12.44], [7.59, 2.68, 12.44], [3.8, 10.74, 12.44], [3.8, 7.57, 12.44], [0.0, 5.85, 12.44], [3.8, 3.16, 12.44], [0.0, 10.26, 12.44], [5.35, 5.37, 13.99], [6.03, 8.05, 13.99], [1.56, 8.05, 13.99], [2.24, 5.37, 13.99], [3.8, 9.39, 14.33], [0.0, 4.03, 14.33], [3.8, 4.03, 14.33], [0.0, 9.39, 14.33], [2.24, 2.68, 14.67], [1.56, 10.74, 14.67], [6.03, 10.74, 14.67], [5.35, 2.68, 14.67], [1.9, 6.71, 16.23], [5.69, 6.71, 16.23], [1.9, 1.34, 16.23], [5.69, 1.34, 16.23], [3.8, 8.05, 16.23], [0.0, 5.37, 16.23], [0.0, 2.2, 16.23], [3.8, 0.48, 16.23], [0.0, 8.53, 16.23], [3.8, 4.89, 16.23], [1.56, 0.0, 17.79], [2.24, 2.68, 17.79], [5.35, 2.68, 17.79], [6.03, 0.0, 17.79], [0.0, 4.03, 18.13], [3.8, 9.39, 18.13], [0.0, 9.39, 18.13], [3.8, 4.03, 18.13], [6.03, 8.05, 18.47], [5.35, 5.37, 18.47], [2.24, 5.37, 18.47], [1.56, 8.05, 18.47], [5.69, 1.38, 20.04], [1.91, 1.38, 20.04], [5.7, 6.68, 20.02], [1.89, 6.68, 20.02], [7.59, 2.72, 20.06], [3.81, 0.03, 20.01], [3.8, 7.56, 20.03], [7.59, 5.84, 20.04], [3.82, 3.19, 20.06], [7.58, 10.28, 20.05], [5.34, 5.37, 21.59], [6.06, 8.07, 21.53], [1.55, 8.06, 21.55], [2.27, 5.36, 21.57], [3.79, 9.27, 21.81], [7.6, 4.05, 22.0], [3.8, 4.03, 22.02], [0.01, 9.38, 21.94], [2.2, 2.69, 22.25], [1.65, -0.0, 22.24], [5.98, 10.7, 22.34], [5.4, 2.69, 22.33], [1.93, 6.75, 23.82], [5.72, 6.81, 23.76], [1.85, 1.28, 23.81], [5.77, 1.29, 23.86], [3.82, 8.24, 23.81], [7.6, 5.34, 23.96], [0.02, 2.22, 23.91], [3.8, 1.12, 24.29], [7.56, 8.47, 23.77], [3.78, 4.95, 23.92], [1.47, 10.54, 25.09], [6.14, 10.69, 25.4], [3.69, 9.58, 25.81], [0.05, 9.18, 25.79], [5.93, 7.95, 25.85], [1.71, 7.98, 25.74], [3.75, 0.9, 38.22], [0.11, 8.95, 38.22], [6.92, 0.9, 37.86], [4.53, 8.95, 37.86], [1.93, 10.29, 37.19], [1.93, 2.24, 37.19], [-0.08, 8.94, 36.0], [3.95, 0.89, 36.0], [2.91, 8.95, 34.89], [0.96, 0.89, 34.89], [5.73, 2.24, 34.93], [5.73, 10.29, 34.93], [3.84, 0.9, 33.63], [0.04, 8.94, 33.63], [6.64, 0.89, 32.4], [4.83, 8.95, 32.4], [1.94, 10.29, 32.4], [1.94, 2.24, 32.4], [0.1, 8.96, 31.17], [3.89, 0.89, 31.18], [3.06, 8.98, 29.56], [1.07, 0.92, 30.04], [5.8, 2.31, 30.02], [5.74, 10.3, 29.91], [3.8, 0.9, 28.69], [-0.05, 9.15, 28.69], [6.22, 1.15, 27.61], [6.02, 6.54, 27.69], [1.66, 10.65, 27.69], [1.83, 2.31, 27.66], [3.75, 6.26, 38.22], [0.11, 3.58, 38.22], [6.92, 6.27, 37.86], [4.53, 3.58, 37.86], [1.93, 4.92, 37.19], [1.93, 7.61, 37.19], [-0.08, 3.58, 36.0], [3.95, 6.26, 36.0], [2.91, 3.58, 34.89], [0.96, 6.26, 34.89], [5.73, 7.6, 34.93], [5.73, 4.92, 34.93], [3.84, 6.26, 33.63], [0.04, 3.57, 33.63], [6.64, 6.26, 32.4], [4.83, 3.58, 32.4], [1.94, 4.92, 32.4], [1.94, 7.61, 32.4], [0.11, 3.6, 31.2], [3.85, 6.27, 31.24], [3.13, 3.57, 29.71], [1.03, 6.3, 29.97], [5.79, 7.72, 30.01], [5.77, 4.89, 30.0], [3.75, 6.26, 28.88], [0.03, 3.66, 28.81], [7.67, 3.82, 25.81], [3.73, 3.7, 25.92], [1.94, 4.93, 27.66], [2.11, 7.31, 27.46]], "largest_force_eV_per_A": 0.064}, "notes_on_the_results": {"warnings": ["La₂Hf₂O₇'s bare levels, and so the dipole, are those of its partly filled plane, and may be far from a real surface's. So may the line-up, where the crystals hardly bond.", "The joined cell has rearranged, moving an atom of La in LaNi₂ by 3.1 Å, and another search could end elsewhere.", "The crystals have begun to react or mix, and the values include that. These atoms have lost at least half of their shortest bonds to their own crystal, and are bonded to the other: 1 La of LaNi₂ (from Ni to O).", "Alone, the slab of LaNi₂ has rearranged, moving an atom of La by 2.9 Å. Its bare levels are that slab's, and the work is measured against it."]}, "run_times": ["structure search with the learned potential PET-MAD and D3 (170 atoms): 786 s on 16 vCPUs (AMD EPYC).", "r²SCAN+rVV10 potentials and edges of a bulk crystal in our DFT code (22 atoms): 9 s on 16 vCPUs (AMD EPYC).", "HSE06 band edges of a bulk crystal in our DFT code (22 atoms): 20 s on 60 vCPUs (AMD EPYC).", "r²SCAN+rVV10 relaxation of a slab in our DFT code, 4 runs (60 to 170 atoms): 75 to 1,503 s each on 16 vCPUs (AMD EPYC, Intel Xeon).", "r²SCAN+rVV10 single point of a slab in our DFT code (170 atoms): 341 s on 60 vCPUs (Intel Xeon).", "r²SCAN+rVV10 single point of a slab in our DFT code, 3 runs (60 to 110 atoms): 176 to 200 s each on 16 vCPUs (Intel Xeon).", "r²SCAN+rVV10 relaxation of a slab in our DFT code, 2 runs (170 atoms): 4,875 to 9,825 s each on 16 vCPUs (Intel Xeon).", "r²SCAN+rVV10 relaxation of a slab in our DFT code (170 atoms): 6,735 s on 16 vCPUs (Intel Xeon).", "r²SCAN+rVV10 single point of a slab in our DFT code (170 atoms): 989 s on 60 vCPUs (AMD EPYC)."]}